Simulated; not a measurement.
{"reaction": "ZrF4 + N2H4 → Zr(NH2NH)F3 + HF", "what": "Protolysis in the gas: the NH2NH of N2H4 takes the place of F on Zr, and that leaves with its H.", "about": "One reaction of two uncharged molecules in the gas. The first is a precursor for atomic layer or chemical vapour deposition, a fragment of one or the product of its earlier exchanges, and the other a co-reactant, etchant, by-product or radical that it may meet. Such reactions run where doses overlap, and are only analogues of those on a surface. The reaction was listed by rule, so the same pair may react faster in another way, and its molecules may never have been made. Each is taken as a monomer, though some, such as BH3 and many of Al's, dimerise. Formulas show which atoms are joined, and no multiple bonds.", "method": {"program": "PySCF 2.15.1, in Gaussian basis sets with density fitting. Elements beyond Kr have scalar-relativistic core potentials, and lighter ones no relativity.", "search": "The learned potential OrbMol-v2 searched each molecule's shapes, conformers and spins. It sought the path from random guesses with the bonds half made, and by drawing the free molecules together, and followed each saddle down on both sides. Isomers of one complex are taken to interconvert freely.", "structures": "The lowest few forms of each molecule and the lowest path's saddles were relaxed in ωB97X-D3(BJ), in def2-TZVP with def2-SVP on C and H. So were that path's intermediates, and the reactants' complex and the deepest one where the potential binds them by over 34 kJ/mol, in one whole spin. That functional also gave the harmonic vibrations (by finite differences), the dipoles, the Mayer bond orders and the Hirshfeld charges, whose free atoms are spherical, spin-restricted Hartree–Fock ones.", "energies": "Single points on those structures in def2-TZVPD, with no counterpoise correction. ωB97M-V is the main method, and each molecule has the spin that is lowest in it. Open shells are unrestricted, and so is a singlet saddle, pair's complex or molecule with a partly filled d shell, where ωB97X-D3(BJ) finds that lower. Those states were tested for stability only in that functional, from which the others start. The d⁰ molecules of Cr, Ru and Os were tested too, unless a doubt says otherwise, but are taken as open shells only where all four functionals prefer that by 8 kJ/mol or more, since exact exchange favours it. Other singlet molecules are restricted and untested. r²SCAN has no exact exchange, and usually puts barriers too low. Spin–orbit coupling is left out, but for the levels of free O, OH and halogen atoms, which are from separate first-order PBE0 runs in our DFT code.", "CCSD(T)": "On restricted Hartree–Fock orbitals with a frozen core, in def2-TZVPP, plus MP2's change on going to def2-QZVPP. It isn't extrapolated to a complete basis. Transition metals' outer s and p shells, and the d shells of Ga to Br and In to I, are correlated in these valence bases with no counterpoise correction, which overbinds their saddles and complexes (by up to 26 kJ/mol, or 39%, in a few tests in MP2).", "thermal_terms": "Ideal gases at 1 bar, of rigid rotors with unscaled harmonic vibrations, each in one conformer. The entropy of modes under about 100 cm⁻¹ is damped by Grimme's formula. All the methods share these terms.", "rates": "Transition-state theory from the free reactants over each saddle, with Eckart's tunnelling. That is in series with their meeting, as hard spheres 5 Å across, and with the products' parting, by detailed balance with such a meeting (or for a single product, with its falling apart at kT/h). They're forward rates, in the limit of high pressure, with any complex in a steady state. An error of 10 kJ/mol changes one eightfold at 300 °C. The shared entropies' error can be tenfold too, and isn't in the spread."}, "known_errors": ["Against measurements on small molecules, ωB97M-V missed three of our five marks. Its reaction enthalpies are off by 7 kJ/mol on average (8%) in 27 cases with no transition metal, which passed, and by 20 (24%) in 14 with one, which missed. Its 16 rates of abstraction are off threefold on average, which passed. Its 12 other rates are off twentyfold, and their changes between like cases by 106%, which missed. The worst are its only two of transition metals: Ti(NMe2)4 with NH3 is ten million times too slow, for no known reason, and Fe(CO)4 with H2, which changes spin, 20,000 times too fast. Its 20 activation energies are off by 7 kJ/mol (42%), which missed. In that order CCSD(T), which lacks that Ti case, is off by 6%, 16%, elevenfold, eightfold and 21%. Four more cases have no calculated rate. Nearly all the rates are of silanes and germanes, and none is of Mo, W, Ru, Rh or Ir, nor of an exchange between centres, a silylation, an addition to an oxo or a transfer of O.", "In 47 random cases with a rate, most of them small, a separate search from other random starts gave one over ten times higher in 1 (2%), by 300,000 times, and over ten times lower in 2.", "DFT refines only the potential's lowest saddle for a stage, unless that fails. "], "molecules": {"ZrF4": {"spin": "singlet", "reacting_bonds": ["Zr–F 1.90 Å, order 0.92"], "charges_e": ["Zr +1.06"], "dipole_D": 0.01, "symmetry_number": 12}, "N2H4": {"spin": "singlet", "reacting_bonds": ["H–N 1.02 Å, order 0.99"], "dipole_D": 2.04, "symmetry_number": 2}, "Zr(NH2NH)F3": {"spin": "singlet", "reacting_bonds": ["Zr–N 2.02 Å, order 0.83; summed over that group's 2 donor atoms, 1.14"], "charges_e": ["Zr +0.88"], "dipole_D": 4.99, "symmetry_number": 1}, "HF": {"spin": "singlet", "reacting_bonds": ["H–F 0.93 Å, order 0.97"], "dipole_D": 1.9, "symmetry_number": 1}}, "reaction_enthalpy_at_298_K_kJ_mol": {"ωB97M-V": 58.9, "PW6B95-D3(BJ)": 57.6, "PBE0-D3(BJ)": 57.1, "r²SCAN-D4": 63.2, "CCSD(T)": 51.0, "range": "12.2 kJ/mol, 21% of their mean size", "signs": "agree"}, "of_which_zero_point_kJ_mol": -7.8, "reaction_entropy_at_298_K_J_mol_K": -7.9, "ωB97M-V_reaction_free_energy_at_1_bar_kJ_mol": {"100 °C": 61.9, "200 °C": 62.6, "300 °C": 63.0, "400 °C": 63.3}, "paths": [{"whole_spin": "singlet", "tries": 216, "path": "The lowest found. A lower one may exist.", "stages": [{"saddle_between": "the reactants' complex and the products' complex, by descents in DFT", "imaginary_mode_cm-1": "50i", "enthalpy_over_the_free_reactants_at_298_K_kJ_mol": {"ωB97M-V": 33.0, "PW6B95-D3(BJ)": 34.5, "PBE0-D3(BJ)": 27.7, "r²SCAN-D4": 29.7, "CCSD(T)": 26.9, "range": "7.6 kJ/mol, 25% of their mean size", "signs": "agree"}, "of_which_zero_point_kJ_mol": 0.8, "entropy_at_298_K_J_mol_K": -148.4, "parting": ["Zr–F 3.38 Å, order 0.07", "H–N 1.65 Å, order 0.14"], "forming": ["Zr–N 2.09 Å, order 0.68; summed over that group's 2 donor atoms, 1.03", "H–F 0.97 Å, order 0.85"], "charge_on_the_first_reactants_atoms_e": -0.2, "structure_Å": "Zr 0.00 0.00 0.00; F -0.92 -0.46 1.62; F -0.35 1.85 -0.35; F 0.38 -3.24 -0.86; F 1.86 -0.35 0.26; N -1.03 -1.15 -1.41; H -0.32 -2.59 -1.05; H -1.91 -1.29 -1.88; N 0.00 -0.58 -2.23; H 0.59 -1.28 -2.67; H -0.34 0.10 -2.91"}], "lowest_complexes_found": [{"what": "the reactants' complex", "enthalpy_over_the_free_reactants_at_298_K_kJ_mol": {"ωB97M-V": -99.8, "PW6B95-D3(BJ)": -94.5, "PBE0-D3(BJ)": -95.6, "r²SCAN-D4": -98.9, "range": "5.3 kJ/mol, 5% of their mean size", "signs": "agree"}, "entropy_at_298_K_J_mol_K": -139.2, "parting": ["Zr–F 1.93 Å, order 0.82", "H–N 1.01 Å, order 0.98"], "forming": ["Zr–N 2.45 Å, order 0.31; summed over that group's 2 donor atoms, 0.33", "H–F 2.15 Å, order 0.02"], "charge_on_the_first_reactants_atoms_e": -0.24}]}], "rates": {"°C": [100, 200, 300, 400], "log10_rate_constant_cm3_per_molecule_and_s": {"ωB97M-V": [-18.9, -17.8, -17.0, -16.4], "PW6B95-D3(BJ)": [-19.1, -17.9, -17.1, -16.5], "PBE0-D3(BJ)": [-18.3, -17.2, -16.5, -16.0], "r²SCAN-D4": [-18.8, -17.5, -16.7, -16.2], "CCSD(T)": [-18.0, -17.1, -16.4, -16.0], "range": [1.1, 0.8, 0.7, 0.5]}, "ωB97M-V_log10_chance_per_collision": [-9.5, -8.4, -7.7, -7.2], "ωB97M-V_limited_at_300_°C_by": "a saddle", "ωB97M-V_tunnelling_factor_at_the_highest_saddle": [1.0, 1.0, 1.0, 1.0]}, "run_times": ["search over shapes, conformers and spins, with the learned potential OrbMol-v2, 4 runs (2 to 9 atoms): 12 to 32 s each on 4 vCPUs (AMD EPYC, Intel Xeon).", "ωB97X-D3(BJ) relaxations and vibrations, and single points in four functionals, in PySCF, 2 runs (5 to 9 atoms): 78 to 283 s each on 8 vCPUs (AMD EPYC, Intel Xeon).", "ωB97X-D3(BJ) relaxations and vibrations, and single points in four functionals, in PySCF, 2 runs (2 to 6 atoms): 10 to 35 s each on 4 vCPUs (AMD EPYC).", "search for a reaction's path, with the learned potential OrbMol-v2, 2 runs (11 atoms): 341 to 624 s each on 16 vCPUs (AMD EPYC).", "ωB97X-D3(BJ) saddle search and vibrations, and single points in four functionals, in PySCF (11 atoms): 1,319 s on 8 vCPUs (AMD EPYC).", "ωB97X-D3(BJ) relaxation of a complex, its vibrations, and single points in four functionals, in PySCF (11 atoms): 525 s on 8 vCPUs (AMD EPYC).", "CCSD(T) in a triple-zeta basis, and MP2 in that and a quadruple-zeta one, in PySCF, 2 runs (9 to 11 atoms): 483 to 1,505 s each on 16 vCPUs (AMD EPYC).", "CCSD(T) in a triple-zeta basis, and MP2 in that and a quadruple-zeta one, in PySCF (5 atoms): 151 s on 8 vCPUs (AMD EPYC).", "CCSD(T) in a triple-zeta basis, and MP2 in that and a quadruple-zeta one, in PySCF, 2 runs (2 to 6 atoms): 4 to 22 s each on 4 vCPUs (AMD EPYC)."]}